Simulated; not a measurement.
{"material": "Pnma NiGe(001) on P4₂/nmc HfO₂(100)", "family": "metals on semiconductors and insulators", "design": {"substrate": "HfO2 P4_2/nmc", "film": "NiGe", "fit": 1}, "method": "One abrupt interface between two stoichiometric slabs in vacuum, at 0 K, with the film strained to the substrate. Indices are on the axes of each space group's standard setting. Each crystal was relaxed beforehand in r²SCAN+rVV10 in VASP. The learned potential PET-MAD ranked its faces and endings, and with D3 chose the arrangement, and but for magnetic metals and some other magnets set the film's thinning and inner displacements and each slab's far face, which DFT holds as they are. r²SCAN+rVV10 in our DFT code (PAW, 480 eV, dipole correction) relaxed up to 6 Å on each side of the interface, and the same atoms of each slab alone, for up to three pairs of endings. The values are those of the pair with the highest work of separation less the cost of its two cuts, which is the potential's less what the bare slabs gain in DFT. Band edges are those of the unstrained bulk crystals in HSE06, plus any spin–orbit shift from r²SCAN in VASP, lined up by the atoms' potentials in each slab's middle, and followed to the interface along any field there.", "check_against_measurements": {"summary": "The barriers were compared with published measurements on 249 pairs, whatever face was measured and with a pair's two barriers related by its measured gap, and were 0.45 eV off for electrons and 0.53 for holes (root mean square), with the largest misses on wide gaps. Their differences between two substrates under one metal beat predicting none, though for electrons only narrowly without the gaps of over 5 eV, but those between two metals on one substrate didn't: they were 0.44 eV off against 0.38, though 70% of those measured at 0.2 eV or more had the right sign. The works were compared with those of 62 pairs, mostly from liquid drops on ceramics or glass and then raised by 28% (the median by which the solid metals' calculated surface energies exceed their liquids' measured surface tensions), and were 0.76 J/m² too high on average, most of all on nitrides, SiC and diamond, and their differences were worse than predicting none (1.04 against 0.54 J/m²). The dipole is unchecked. Where two metals' barriers were calculated to differ by 0.65 eV or more, the measured difference was typically a third of that, so a ranking of metals is the calculation's, and may not hold in real contacts. The 25 electron barriers that were calculated at 0.6 eV or less, with 1.5 eV or more for holes, were 0.5 eV too low on average. About a fifth of the library was added after this comparison: most of its magnets, ordered alloys and semimetals, every crystal of over 24 atoms, and those with Pr, Nd or a noble gas. Eleven electron barriers with those metals, seven of them Cr's, were then 0.77 eV off, or 0.43 without Cr on BN, which was 2.2 eV too low. Three more were stopped unfinished.", "properties": {"electron barrier": {"bar": "missed, with an error in a change of substrate of 0.63 eV, against a bar of 0.40 and 1.31 for predicting no change", "least_change_taken_as_resolved": "0.65 eV"}, "hole barrier": {"bar": "missed, with an error in a change of substrate of 0.80 eV, against a bar of 0.40 and 1.71 for predicting no change", "least_change_taken_as_resolved": "0.8 eV"}}, "failed": {"a barrier's change between two metals on one substrate": "an error of 0.44 eV, against a bar of 0.40 and 0.38 for predicting no change", "work of separation": "an error in a change of 1.04 J/m², against a bar of 0.45 and 0.54 for predicting no change"}}, "known_limit": "Against measurements of liquid metals on crystals with a gap, this method's works of separation did worse than predicting no change. They are those of ideal, clean faces, and can be many times the measured ones, above all on diamond, SiC and nitrides.", "warnings": ["Nothing tests how far the two crystals would react in time, or whether this interface could be grown. Other faces, endings or oxygen contents can give very different values."], "substrate": {"formula": "HfO2", "space_group": "P4_2/nmc", "lattice_lengths_A": [3.564, 3.564, 5.152], "face": "(100)", "cells_in_the_ending": 1, "outer_planes_before_relaxing": "HfO₂, HfO₂ at 1.8 Å", "on_the_relaxed_bare_face": "each element's outermost atom lies at a depth of 0.0 Å for O and 0.3 Å for Hf", "hse06_gap_eV": 6.3, "r2scan_rvv10_gap_without_spin_orbit_coupling_eV": 5.16, "spin_orbit_coupling_included": true, "bare_ionisation_energy_eV": 7.19, "bare_electron_affinity_eV": 0.88}, "film": {"formula": "NiGe", "space_group": "Pnma", "lattice_lengths_A": [5.315, 3.426, 5.777], "face": "(001)", "cells_in_the_ending": 1, "outer_planes_before_relaxing": "Ge, Ni at 0.6 Å, Ni at 1.3 Å, Ge at 1.9 Å", "on_the_relaxed_bare_face": "each element's outermost atom lies at a depth of 0.0 Å for Ge and 0.6 Å for Ni", "note": "The lattice lengths are the unstrained crystal's, and the bare levels the strained film's.", "bare_work_function_eV": 4.49}, "fit": "1 cell of NiGe(001) on 1 of HfO₂(100), with [010] along [010], in 18.4 Å² and 49 atoms; the film is strained by +4.0% and −3.1% in the plane and −0.2% along its normal", "values": {"electron_barrier_eV": 2.06, "hole_barrier_eV": 4.25, "work_of_separation_J_per_m2": 1.48, "shortest_distance_across_A": 1.9, "interface_dipole_eV": 1.55}, "standard_errors": {}, "definitions": {"electron_barrier_eV": "The substrate's conduction edge less the Fermi level.", "hole_barrier_eV": "The Fermi level less the substrate's valence edge.", "work_of_separation_J_per_m2": "The energy to part the interface into two relaxed slabs, with the film still strained.", "shortest_distance_across_A": "The shortest distance between an atom of the substrate and one of the film.", "interface_dipole_eV": "How far joining raises the film's levels against the substrate's, from where a common vacuum level puts them."}, "search": ["the learned potential PET-MAD, with D3's dispersion, relaxed 32 placings, and has a work of separation of 1.50 J/m² for this one", "HfO₂ ends, before relaxing and in one cell of its face, in HfO₂, HfO₂ at 1.8 Å", "NiGe ends, before relaxing and in one cell of its face, in Ge, Ni at 0.6 Å, Ni at 1.3 Å, Ge at 1.9 Å"], "other_endings": [], "bonding": "shortest distance across 1.90 Å (Ge–O, the film's atom first); contacts within 1.17 times their covalent radii and 0.7 Å of both atoms' shortest: Ge–O 5.4 per nm² at 1.90 Å, Ni–Hf 10.9 per nm² at 3.00–3.16 Å", "structure": {"cell_A": [[3.564, 0.0, 0.0], [0.0, 5.152, 0.0], [0.0, 0.0, 43.2]], "symbols": "Hf O O Hf O O Hf O O Hf O O Hf O O Hf O O Hf O O Hf O O Hf O O Hf O O Hf O O Ge Ni Ni Ge Ge Ni Ni Ge Ge Ni Ni Ge Ge Ni Ni Ge", "substrate_atoms": 33, "positions_from_the_learned_potential_A": [[3.56, 2.05, 6.91], [1.78, 0.91, 6.57], [1.78, 3.34, 6.64], [1.78, 4.68, 8.18], [0.0, 0.69, 8.42], [3.56, 3.31, 8.47], [0.0, 2.52, 10.4], [1.78, 1.57, 10.39], [1.78, 4.14, 10.24], [1.78, 0.0, 12.08], [0.0, 1.04, 12.08], [0.0, 3.61, 12.08], [0.0, 2.58, 13.86], [1.78, 1.54, 13.86], [1.78, 4.11, 13.86], [1.78, 0.0, 15.64], [0.0, 1.04, 15.64], [0.0, 3.61, 15.64], [0.0, 2.58, 17.42], [1.78, 1.54, 17.42], [1.78, 4.11, 17.42], [1.78, 0.0, 19.21], [0.0, 1.04, 19.21], [0.0, 3.61, 19.21], [0.0, 2.55, 20.93], [1.78, 1.52, 21.02], [1.78, 4.1, 21.0], [1.79, 5.07, 22.83], [0.0, 0.97, 22.79], [3.56, 3.56, 22.78], [0.0, 2.41, 24.44], [1.78, 1.42, 24.47], [1.78, 3.94, 24.61], [3.56, 2.25, 36.63], [1.78, 0.81, 36.1], [1.78, 3.33, 35.59], [3.56, 4.83, 35.09], [1.78, 1.72, 33.89], [3.56, 3.24, 33.36], [3.56, 0.64, 32.76], [1.78, 4.26, 32.14], [3.56, 2.23, 31.07], [1.78, 0.72, 30.42], [1.78, 3.29, 29.9], [3.56, 4.74, 29.29], [1.78, 1.78, 28.12], [3.56, 3.21, 27.42], [3.56, 0.62, 27.16], [1.78, 4.41, 26.45]], "relaxed_positions_A": [[3.56, 2.05, 6.91], [1.78, 0.91, 6.57], [1.78, 3.34, 6.64], [1.78, 4.68, 8.18], [0.0, 0.69, 8.42], [3.56, 3.31, 8.47], [0.0, 2.52, 10.4], [1.78, 1.57, 10.39], [1.78, 4.14, 10.24], [1.78, 0.0, 12.08], [0.0, 1.04, 12.08], [0.0, 3.61, 12.08], [0.0, 2.58, 13.86], [1.78, 1.54, 13.86], [1.78, 4.11, 13.86], [1.78, 0.0, 15.64], [0.0, 1.04, 15.64], [0.0, 3.61, 15.64], [0.0, 2.58, 17.42], [1.78, 1.54, 17.42], [1.78, 4.11, 17.42], [1.78, 0.0, 19.21], [0.0, 1.04, 19.21], [0.0, 3.61, 19.21], [0.0, 2.56, 20.96], [1.78, 1.55, 20.97], [1.78, 4.12, 21.0], [1.78, 5.07, 22.85], [0.0, 0.97, 22.76], [3.56, 3.56, 22.8], [0.0, 2.4, 24.46], [1.78, 1.41, 24.44], [1.78, 3.92, 24.61], [3.56, 2.29, 36.59], [1.78, 0.85, 36.06], [1.78, 3.37, 35.55], [3.56, 4.87, 35.06], [1.78, 1.77, 33.86], [3.56, 3.28, 33.32], [3.56, 0.68, 32.72], [1.78, 4.3, 32.1], [3.56, 2.27, 31.04], [1.78, 0.73, 30.36], [1.78, 3.31, 29.86], [3.56, 4.77, 29.24], [1.78, 1.81, 28.06], [3.56, 3.24, 27.35], [3.56, 0.66, 27.1], [1.78, 4.43, 26.44]], "largest_force_eV_per_A": 0.078}, "run_times": ["structure search with the learned potential PET-MAD and D3 (49 atoms): 162 s on 16 vCPUs (Intel Xeon).", "r²SCAN+rVV10 potentials and edges of a bulk crystal in our DFT code (6 atoms): 4 s on 16 vCPUs (AMD EPYC).", "HSE06 band edges of a bulk crystal in our DFT code (6 atoms): 7 s on 16 vCPUs (AMD EPYC).", "r²SCAN+rVV10 relaxation of a slab in our DFT code, 3 runs (16 to 49 atoms): 33 to 294 s each on 16 vCPUs (AMD EPYC, Intel Xeon).", "r²SCAN+rVV10 single point of a slab in our DFT code, 3 runs (16 to 49 atoms): 37 to 129 s each on 16 vCPUs (AMD EPYC, Intel Xeon)."]}